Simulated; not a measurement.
{"material": "P3₁21 Te(10-10) on P4₂/mnm TiO₂(100)", "family": "junctions of semiconductors and insulators", "design": {"substrate": "TiO2", "film": "Te", "fit": 1}, "method": "One abrupt interface between two stoichiometric slabs in vacuum, at 0 K, with the film strained to the substrate. Indices are on the axes of each space group's standard setting. Each crystal was relaxed beforehand in r²SCAN+rVV10 in VASP. The learned potential PET-MAD ranked its faces and endings, and with D3 chose the arrangement, and but for magnetic metals and some other magnets set the film's thinning and inner displacements and each slab's far face, which DFT holds as they are. r²SCAN+rVV10 in our DFT code (PAW, 480 eV, dipole correction) relaxed up to 6 Å on each side of the interface, and the same atoms of each slab alone, for up to three pairs of endings. The values are those of the pair with the highest work of separation less the cost of its two cuts, which is the potential's less what the bare slabs gain in DFT. Band edges are those of the unstrained bulk crystals in HSE06, plus any spin–orbit shift from r²SCAN in VASP, lined up by the atoms' potentials in each slab's middle, and followed to the interface along any field there.", "check_against_measurements": {"summary": "The valence offsets were compared with published measurements on 103 pairs, whatever face was measured, and the conduction offsets on 40, many of them derived from measured gaps. They were 0.91 and 0.93 eV off (root mean square). Half of the valence offsets were within 0.38 eV, but 19 missed by over 1 eV, and the worst by 3.9 eV. Sorted afterwards, those with a face that is said to be made neutral by a partly filled plane, or with a warning of a field, did no better than predicting no change, and those with a gap of over 6 eV were about 1.2 eV off. The work and the dipole are unchecked. About a fifth of the library was added after this comparison: most of its magnets, ordered alloys and semimetals, every crystal of over 24 atoms, and those with Pr, Nd or a noble gas.", "properties": {"valence offset": {"bar": "missed, with a mean error in a change of 0.92 eV, against a bar of 0.35 and 1.76 for predicting no change", "least_change_taken_as_resolved": "0.95 eV"}, "conduction offset": {"bar": "missed, with a mean error in a change of 0.70 eV, against a bar of 0.35 and 1.42 for predicting no change", "least_change_taken_as_resolved": "0.95 eV"}}}, "warnings": ["Nothing tests how far the two crystals would react in time, or whether this interface could be grown. Other faces, endings or oxygen contents can give very different values."], "caution": "Some of these results are doubtful; see the notes after them.", "substrate": {"formula": "TiO2", "space_group": "P4_2/mnm", "lattice_lengths_A": [4.587, 4.587, 2.957], "face": "(100)", "cells_in_the_ending": 1, "outer_planes_before_relaxing": "O, Ti at 0.9 Å, O at 1.8 Å, O at 2.3 Å", "on_the_relaxed_bare_face": "each element's outermost atom lies at a depth of 0.0 Å for O and 1.0 Å for Ti", "hse06_gap_eV": 3.37, "r2scan_rvv10_gap_without_spin_orbit_coupling_eV": 2.21, "spin_orbit_coupling_included": false, "bare_ionisation_energy_eV": 8.38, "bare_electron_affinity_eV": 5.01}, "film": {"formula": "Te", "space_group": "P3_121", "lattice_lengths_A": [4.467, 4.467, 5.95], "face": "(10-10)", "cells_in_the_ending": 1, "outer_planes_before_relaxing": "Te, Te at 1.0 Å, Te at 2.1 Å", "note": "The lattice lengths are the unstrained crystal's, and the bare levels the strained film's.", "hse06_gap_eV": 0.41, "r2scan_rvv10_gap_without_spin_orbit_coupling_eV": 0.34, "spin_orbit_coupling_included": true, "bare_ionisation_energy_eV": 4.71, "bare_electron_affinity_eV": 4.29}, "fit": "1 cell of Te(10-10) on 2 of TiO₂(100), with [1-210] along [010], in 27.1 Å² and 66 atoms; the film is strained by +2.7% and −0.6% in the plane and −0.4% along its normal", "values": {"valence_offset_eV": 3.07, "conduction_offset_eV": 0.1, "work_of_separation_J_per_m2": 0.34, "shortest_distance_across_A": 3.07, "interface_dipole_eV": -0.61, "alignment": "between types I and II, as the two conduction edges are nearly level"}, "standard_errors": {"valence_offset_eV": 0.2, "conduction_offset_eV": 0.2, "interface_dipole_eV": 0.2}, "definitions": {"valence_offset_eV": "The film's valence edge less the substrate's.", "conduction_offset_eV": "The film's conduction edge less the substrate's.", "work_of_separation_J_per_m2": "The energy to part the interface into two relaxed slabs, with the film still strained.", "shortest_distance_across_A": "The shortest distance between an atom of the substrate and one of the film.", "interface_dipole_eV": "How far joining raises the film's levels against the substrate's, from where a common vacuum level puts them.", "standard_errors": "Rough allowances for tied endings, a field in a slab, charge in r²SCAN's bands or a semimetal's gap on the k-mesh. They aren't statistical, and leave out the method's own error."}, "search": ["the learned potential PET-MAD, with D3's dispersion, relaxed 32 placings, and has a work of separation of 0.44 J/m² for this one", "TiO₂ ends, before relaxing and in one cell of its face, in O, Ti at 0.9 Å, O at 1.8 Å, O at 2.3 Å", "Te ends, before relaxing and in one cell of its face, in Te, Te at 1.0 Å, Te at 2.1 Å", "Te is chiral, and the search may have laid it in either hand"], "other_endings": [], "bonding": "shortest distance across 3.07 Å (Te–O, the film's atom first); contacts within 1.17 times their covalent radii and 0.7 Å of both atoms' shortest: none", "structure": {"cell_A": [[0.0, 4.587, 0.0], [-5.915, 0.0, 0.0], [0.0, 0.0, 56.0]], "symbols": "O Ti O O Ti O O Ti O O Ti O O Ti O O Ti O O Ti O O Ti O O Ti O O Ti O O Ti O O Ti O O Ti O O Ti O O Ti O O Ti O Te Te Te Te Te Te Te Te Te Te Te Te Te Te Te Te Te Te", "substrate_atoms": 48, "positions_from_the_learned_potential_A": [[-2.96, 1.71, 7.37], [-1.48, 2.21, 8.34], [-2.95, 3.41, 9.12], [-1.48, 1.0, 9.71], [-2.97, 4.55, 10.58], [-1.48, 3.74, 11.48], [-2.96, 1.45, 11.99], [-1.48, 2.29, 12.9], [-2.96, 3.19, 13.79], [-1.48, 0.9, 14.29], [-2.96, 0.0, 15.19], [-1.48, 3.69, 16.09], [-2.96, 1.4, 16.59], [-1.48, 2.29, 17.48], [-2.96, 3.19, 18.38], [-1.48, 0.9, 18.88], [-2.96, 0.0, 19.78], [-1.48, 3.74, 20.7], [-2.96, 1.44, 21.22], [-1.48, 2.27, 22.07], [-2.95, 3.32, 22.97], [-1.47, 1.13, 23.56], [-2.95, 4.54, 24.32], [-1.48, 4.0, 25.32], [-0.0, 1.71, 7.37], [-4.44, 2.21, 8.34], [-5.91, 3.41, 9.12], [-4.44, 1.0, 9.71], [-0.01, 4.55, 10.58], [-4.44, 3.74, 11.48], [-5.91, 1.45, 11.99], [-4.44, 2.29, 12.9], [0.0, 3.19, 13.79], [-4.44, 0.9, 14.29], [0.0, 0.0, 15.19], [-4.44, 3.69, 16.09], [0.0, 1.4, 16.59], [-4.44, 2.29, 17.48], [0.0, 3.19, 18.38], [-4.44, 0.9, 18.88], [0.0, 0.0, 19.78], [-4.44, 3.75, 20.7], [-5.91, 1.45, 21.21], [-4.43, 2.28, 22.09], [-0.01, 3.32, 22.96], [-4.44, 1.14, 23.58], [-0.01, 4.52, 24.32], [-4.43, 3.98, 25.29], [-1.26, 4.48, 48.63], [-5.17, 2.8, 47.73], [-3.23, 4.56, 46.61], [-1.23, 2.27, 44.77], [-5.19, 0.48, 43.77], [-3.21, 2.26, 42.74], [-1.23, 4.55, 40.94], [-5.19, 2.78, 39.92], [-3.21, 4.56, 38.89], [-1.23, 2.26, 37.09], [-5.19, 0.48, 36.07], [-3.21, 2.26, 35.04], [-1.23, 4.55, 33.24], [-5.19, 2.78, 32.21], [-3.23, 4.55, 31.19], [-1.25, 2.18, 29.35], [-5.2, 0.43, 28.32], [-3.22, 2.14, 27.37]], "relaxed_positions_A": [[-2.96, 1.71, 7.37], [-1.48, 2.21, 8.34], [-2.95, 3.41, 9.12], [-1.48, 1.0, 9.71], [-2.97, 4.55, 10.58], [-1.48, 3.74, 11.48], [-2.96, 1.45, 11.99], [-1.48, 2.29, 12.9], [-2.96, 3.19, 13.79], [-1.48, 0.9, 14.29], [-2.96, 0.0, 15.19], [-1.48, 3.69, 16.09], [-2.96, 1.4, 16.59], [-1.48, 2.29, 17.48], [-2.96, 3.19, 18.38], [-1.48, 0.9, 18.88], [-2.96, 0.0, 19.78], [-1.48, 3.73, 20.67], [-2.96, 1.43, 21.21], [-1.48, 2.27, 22.09], [-2.95, 3.32, 22.95], [-1.47, 1.12, 23.55], [-2.95, 4.53, 24.34], [-1.48, 3.96, 25.29], [-0.0, 1.71, 7.37], [-4.44, 2.21, 8.34], [-5.91, 3.41, 9.12], [-4.44, 1.0, 9.71], [-0.01, 4.55, 10.58], [-4.44, 3.74, 11.48], [-5.91, 1.45, 11.99], [-4.44, 2.29, 12.9], [0.0, 3.19, 13.79], [-4.44, 0.9, 14.29], [0.0, 0.0, 15.19], [-4.44, 3.69, 16.09], [0.0, 1.4, 16.59], [-4.44, 2.29, 17.48], [0.0, 3.19, 18.38], [-4.44, 0.9, 18.88], [0.0, 0.0, 19.78], [-4.44, 3.73, 20.67], [-5.91, 1.43, 21.21], [-4.43, 2.27, 22.1], [-0.01, 3.32, 22.93], [-4.44, 1.13, 23.57], [-0.0, 4.5, 24.32], [-4.44, 3.94, 25.25], [-1.26, 4.41, 48.6], [-5.17, 2.73, 47.7], [-3.22, 4.49, 46.58], [-1.23, 2.2, 44.74], [-5.18, 0.41, 43.74], [-3.2, 2.19, 42.71], [-1.23, 4.48, 40.92], [-5.18, 2.71, 39.89], [-3.2, 4.49, 38.86], [-1.23, 2.19, 37.06], [-5.18, 0.41, 36.04], [-3.2, 2.19, 35.01], [-1.23, 4.48, 33.21], [-5.18, 2.71, 32.18], [-3.22, 4.49, 31.17], [-1.23, 2.13, 29.36], [-5.2, 0.37, 28.32], [-3.21, 2.08, 27.37]], "largest_force_eV_per_A": 0.012}, "notes_on_the_results": {"warnings": ["In r²SCAN's narrower gaps the two crystals' bands overlap, so charge that passes between them may make the offsets too small."]}, "run_times": ["structure search with the learned potential PET-MAD and D3 (66 atoms): 138 s on 16 vCPUs (AMD EPYC).", "r²SCAN+rVV10 potentials and edges of a bulk crystal in our DFT code, 2 runs (3 to 6 atoms): 4 s each on 16 vCPUs (AMD EPYC).", "HSE06 band edges of a bulk crystal in our DFT code, 2 runs (3 to 6 atoms): 6 to 7 s each on 16 vCPUs (AMD EPYC).", "r²SCAN+rVV10 relaxation of a slab in our DFT code, 3 runs (18 to 66 atoms): 34 to 119 s each on 16 vCPUs (AMD EPYC, Intel Xeon).", "r²SCAN+rVV10 single point of a slab in our DFT code, 3 runs (18 to 66 atoms): 33 to 106 s each on 16 vCPUs (Intel Xeon)."]}